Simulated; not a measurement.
{"reaction": "ReCl5 + HN(CH3)2 → Re(N(CH3)2)Cl4 + HCl", "what": "Protolysis in the gas: the N(CH3)2 of HN(CH3)2 takes the place of Cl on Re, and that leaves with its H.", "about": "One reaction of two uncharged molecules in the gas. The first is a precursor for atomic layer or chemical vapour deposition, a fragment of one or the product of its earlier exchanges, and the other a co-reactant, etchant, by-product or radical that it may meet. Such reactions run where doses overlap, and are only analogues of those on a surface. The reaction was listed by rule, so the same pair may react faster in another way, and its molecules may never have been made. Each is taken as a monomer, though some, such as BH3 and many of Al's, dimerise. Formulas show which atoms are joined, and no multiple bonds.", "method": {"program": "PySCF 2.15.1, in Gaussian basis sets with density fitting. Elements beyond Kr have scalar-relativistic core potentials, and lighter ones no relativity.", "search": "The learned potential OrbMol-v2 searched each molecule's shapes, conformers and spins. It sought the path from random guesses with the bonds half made, and by drawing the free molecules together, and followed each saddle down on both sides. Isomers of one complex are taken to interconvert freely.", "structures": "The lowest few forms of each molecule and the lowest path's saddles were relaxed in ωB97X-D3(BJ), in def2-TZVP with def2-SVP on C and H. So were that path's intermediates, and the reactants' complex and the deepest one where the potential binds them by over 34 kJ/mol, in one whole spin. That functional also gave the harmonic vibrations (by finite differences), the dipoles, the Mayer bond orders and the Hirshfeld charges, whose free atoms are spherical, spin-restricted Hartree–Fock ones. A structure that is marked as repeated is ωB97X-V's instead, as are its vibrations.", "energies": "Single points on those structures in def2-TZVPD, with no counterpoise correction. ωB97M-V is the main method, and each molecule has the spin that is lowest in it. Open shells are unrestricted, and so is a singlet saddle, pair's complex or molecule with a partly filled d shell, where ωB97X-D3(BJ) finds that lower. Those states were tested for stability only in that functional, from which the others start. The d⁰ molecules of Cr, Ru and Os were tested too, unless a doubt says otherwise, but are taken as open shells only where all four functionals prefer that by 8 kJ/mol or more, since exact exchange favours it. Other singlet molecules are restricted and untested. r²SCAN has no exact exchange, and usually puts barriers too low. Spin–orbit coupling is left out, but for the levels of free O, OH and halogen atoms, which are from separate first-order PBE0 runs in our DFT code.", "thermal_terms": "Ideal gases at 1 bar, of rigid rotors with unscaled harmonic vibrations, each in one conformer. The entropy of modes under about 100 cm⁻¹ is damped by Grimme's formula. All the methods share these terms.", "rates": "Transition-state theory from the free reactants over each saddle, with Eckart's tunnelling. That is in series with their meeting, as hard spheres 5 Å across, and with the products' parting, by detailed balance with such a meeting (or for a single product, with its falling apart at kT/h). They're forward rates, in the limit of high pressure, with any complex in a steady state. An error of 10 kJ/mol changes one eightfold at 300 °C. The shared entropies' error can be tenfold too, and isn't in the spread."}, "known_errors": ["Against measurements on small molecules, ωB97M-V missed three of our five marks. Its reaction enthalpies are off by 7 kJ/mol on average (8%) in 27 cases with no transition metal, which passed, and by 20 (24%) in 14 with one, which missed. Its 16 rates of abstraction are off threefold on average, which passed. Its 12 other rates are off twentyfold, and their changes between like cases by 106%, which missed. The worst are its only two of transition metals: Ti(NMe2)4 with NH3 is ten million times too slow, for no known reason, and Fe(CO)4 with H2, which changes spin, 20,000 times too fast. Its 20 activation energies are off by 7 kJ/mol (42%), which missed. In that order CCSD(T), which lacks that Ti case, is off by 6%, 16%, elevenfold, eightfold and 21%. Four more cases have no calculated rate. Nearly all the rates are of silanes and germanes, and none is of Mo, W, Ru, Rh or Ir, nor of an exchange between centres, a silylation, an addition to an oxo or a transfer of O.", "In 47 random cases with a rate, most of them small, a separate search from other random starts gave one over ten times higher in 1 (2%), by 300,000 times, and over ten times lower in 2.", "DFT refines only the potential's lowest saddle for a stage, unless that fails. "], "molecules": {"ReCl5": {"spin": "triplet", "other_spins_over_it_kJ_mol": {"singlet, as one determinant that mixes spins (⟨S²⟩ is 1.00 in ωB97M-V), so the pure spin's gap can be twice this": {"ωB97M-V": 32.3, "PW6B95-D3(BJ)": 27.5, "PBE0-D3(BJ)": 29.9, "r²SCAN-D4": 32.7}}, "reacting_bonds": ["Re–Cl 2.29 Å, order 1.04"], "charges_e": ["Re +0.46"], "dipole_D": 0.01, "symmetry_number": 6}, "HN(CH3)2": {"spin": "singlet", "reacting_bonds": ["H–N 1.01 Å, order 0.98"], "dipole_D": 1.07, "symmetry_number": 1}, "Re(N(CH3)2)Cl4": {"spin": "triplet", "other_spins_over_it_kJ_mol": {"singlet, as one determinant that mixes spins (⟨S²⟩ is 1.00 in ωB97M-V), so the pure spin's gap can be twice this": {"ωB97M-V": 33.9, "PW6B95-D3(BJ)": 28.8, "PBE0-D3(BJ)": 31.4, "r²SCAN-D4": 33.8}}, "reacting_bonds": ["Re–N 1.83 Å, order 1.44"], "charges_e": ["Re +0.49"], "dipole_D": 5.64, "symmetry_number": 2}, "HCl": {"spin": "singlet", "reacting_bonds": ["H–Cl 1.28 Å, order 0.99"], "dipole_D": 1.26, "symmetry_number": 1}}, "reaction_enthalpy_at_298_K_kJ_mol": {"ωB97M-V": -64.4, "PW6B95-D3(BJ)": -56.6, "PBE0-D3(BJ)": -58.8, "r²SCAN-D4": -57.3, "range": "7.8 kJ/mol, 13% of their mean size", "signs": "agree"}, "of_which_zero_point_kJ_mol": -11.5, "reaction_entropy_at_298_K_J_mol_K": -10.9, "ωB97M-V_reaction_free_energy_at_1_bar_kJ_mol": {"100 °C": -59.9, "200 °C": -58.2, "300 °C": -56.7, "400 °C": -55.2}, "paths": [{"whole_spin": "triplet", "tries": 152, "path": "The lowest found. A lower one may exist.", "stages": [{"saddle_between": "the reactants' complex and the products' complex, by descents on the potential, whose saddle is like this one", "imaginary_mode_cm-1": "985i", "enthalpy_over_the_free_reactants_at_298_K_kJ_mol": {"ωB97M-V": 8.3, "PW6B95-D3(BJ)": 13.3, "PBE0-D3(BJ)": 4.4, "r²SCAN-D4": -5.2, "range": "18.5 kJ/mol, of values near zero", "signs": "differ"}, "of_which_zero_point_kJ_mol": -9.7, "entropy_at_298_K_J_mol_K": -167.9, "parting": ["Re–Cl 2.64 Å, order 0.46", "H–N 1.51 Å, order 0.21"], "forming": ["Re–N 1.99 Å, order 0.94", "H–Cl 1.42 Å, order 0.69"], "charge_on_the_first_reactants_atoms_e": -0.16, "spin_on_them": 1.99, "structure_Å": "Re 0.00 0.00 0.00; Cl 0.11 2.21 -0.48; Cl -0.50 0.61 2.18; Cl -2.57 0.35 -0.47; Cl 2.07 -0.57 0.55; Cl 0.42 -0.49 -2.21; C -1.24 -2.65 -0.81; H -0.33 -3.18 -1.13; H -1.64 -2.10 -1.66; H -1.98 -3.39 -0.46; N -0.91 -1.74 0.31; H -2.12 -0.84 0.15; C -0.77 -2.48 1.57; H 0.13 -3.12 1.50; H -0.65 -1.79 2.41; H -1.65 -3.11 1.73"}]}], "rates": {"°C": [100, 200, 300, 400], "log10_rate_constant_cm3_per_molecule_and_s": {"ωB97M-V": [-16.1, -15.8, -15.5, -15.3], "PW6B95-D3(BJ)": [-16.8, -16.3, -16.0, -15.6], "PBE0-D3(BJ)": [-15.6, -15.4, -15.2, -15.0], "r²SCAN-D4": [-14.5, -14.5, -14.4, -14.3], "range": [2.3, 1.8, 1.6, 1.3]}, "ωB97M-V_log10_chance_per_collision": [-6.7, -6.4, -6.1, -5.9], "ωB97M-V_limited_at_300_°C_by": "a saddle", "ωB97M-V_tunnelling_factor_at_the_highest_saddle": [1.7, 1.4, 1.3, 1.2]}, "doubts": ["An open 5d shell has strong spin–orbit coupling, which is left out, and can move these energies by tens of kJ/mol."], "run_times": ["search over shapes, conformers and spins, with the learned potential OrbMol-v2, 4 runs (2 to 14 atoms): 10 to 85 s each on 4 vCPUs (AMD EPYC).", "ωB97X-D3(BJ) relaxations and vibrations, and single points in four functionals, in PySCF (6 atoms): 3,505 s on 16 vCPUs (AMD EPYC).", "ωB97X-D3(BJ) relaxations and vibrations, and single points in four functionals, in PySCF, 2 runs (2 to 10 atoms): 8 to 95 s each on 4 vCPUs (AMD EPYC).", "ωB97X-D3(BJ) relaxations and vibrations, and single points in four functionals, in PySCF (14 atoms): 7,715 s on 8 vCPUs (Intel Xeon).", "search for a reaction's path, with the learned potential OrbMol-v2, 2 runs (16 atoms): 388 to 525 s each on 16 vCPUs (AMD EPYC).", "ωB97X-D3(BJ) saddle search and vibrations, and single points in four functionals, in PySCF (16 atoms): 3,125 s on 16 vCPUs (AMD EPYC).", "ωB97X-D3(BJ) relaxation of a complex, its vibrations, and single points in four functionals, in PySCF (16 atoms): 2,926 s on 16 vCPUs (AMD EPYC).", "ωB97X-V relaxation of a complex, its vibrations, and single points in four functionals, in PySCF (16 atoms): 4,551 s on 32 vCPUs (AMD EPYC)."]}